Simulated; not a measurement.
{"material": "P4₂/nmc HfO₂(101) on Pnnm InS(101)", "family": "junctions of semiconductors and insulators", "design": {"substrate": "InS", "film": "HfO2 P4_2/nmc", "fit": 1}, "method": "One abrupt interface between two stoichiometric slabs in vacuum, at 0 K, with the film strained to the substrate. Indices are on the axes of each space group's standard setting. Each crystal was relaxed beforehand in r²SCAN+rVV10 in VASP. The learned potential PET-MAD ranked its faces and endings, and with D3 chose the arrangement, and but for magnetic metals and some other magnets set the film's thinning and inner displacements and each slab's far face, which DFT holds as they are. r²SCAN+rVV10 in our DFT code (PAW, 480 eV, dipole correction) relaxed up to 6 Å on each side of the interface, and the same atoms of each slab alone, for up to three pairs of endings. The values are those of the pair with the highest work of separation less the cost of its two cuts, which is the potential's less what the bare slabs gain in DFT. Band edges are those of the unstrained bulk crystals in HSE06, plus any spin–orbit shift from r²SCAN in VASP, lined up by the atoms' potentials in each slab's middle, and followed to the interface along any field there.", "check_against_measurements": {"summary": "The valence offsets were compared with published measurements on 103 pairs, whatever face was measured, and the conduction offsets on 40, many of them derived from measured gaps. They were 0.91 and 0.93 eV off (root mean square). Half of the valence offsets were within 0.38 eV, but 19 missed by over 1 eV, and the worst by 3.9 eV. Sorted afterwards, those with a face that is said to be made neutral by a partly filled plane, or with a warning of a field, did no better than predicting no change, and those with a gap of over 6 eV were about 1.2 eV off. The work and the dipole are unchecked. About a fifth of the library was added after this comparison: most of its magnets, ordered alloys and semimetals, every crystal of over 24 atoms, and those with Pr, Nd or a noble gas.", "properties": {"valence offset": {"bar": "missed, with a mean error in a change of 0.92 eV, against a bar of 0.35 and 1.76 for predicting no change", "least_change_taken_as_resolved": "0.95 eV"}, "conduction offset": {"bar": "missed, with a mean error in a change of 0.70 eV, against a bar of 0.35 and 1.42 for predicting no change", "least_change_taken_as_resolved": "0.95 eV"}}}, "warnings": ["Nothing tests how far the two crystals would react in time, or whether this interface could be grown. Other faces, endings or oxygen contents can give very different values."], "substrate": {"formula": "InS", "space_group": "Pnnm", "lattice_lengths_A": [4.488, 10.7, 3.954], "face": "(101)", "cells_in_the_ending": 1, "outer_planes_before_relaxing": "In₂, S₄ at 0.4 Å, In₂ at 0.7 Å, In₂ at 3.0 Å", "on_the_relaxed_bare_face": "each element's outermost atom lies at a depth of 0.0 Å for S and 0.2 Å for In", "hse06_gap_eV": 1.89, "r2scan_rvv10_gap_without_spin_orbit_coupling_eV": 1.48, "spin_orbit_coupling_included": true, "bare_ionisation_energy_eV": 5.75, "bare_electron_affinity_eV": 3.86}, "film": {"formula": "HfO2", "space_group": "P4_2/nmc", "lattice_lengths_A": [3.564, 3.564, 5.152], "face": "(101)", "cells_in_the_ending": 1, "outer_planes_before_relaxing": "O₂, Hf₂ at 0.9 Å, O₂ at 1.6 Å, O₂ at 3.1 Å", "on_the_relaxed_bare_face": "each element's outermost atom lies at a depth of 0.0 Å for O and 0.8 Å for Hf", "note": "The lattice lengths are the unstrained crystal's, and the bare levels the strained film's.", "hse06_gap_eV": 6.3, "r2scan_rvv10_gap_without_spin_orbit_coupling_eV": 5.16, "spin_orbit_coupling_included": true, "bare_ionisation_energy_eV": 8.26, "bare_electron_affinity_eV": 1.96}, "fit": "3 cells of HfO₂(101) on 1 of InS(101), with [10-1] along [10-1], in 64.0 Å² and 190 atoms; the film is strained by +0.1% and −4.5% in the plane and +4.2% along its normal", "values": {"valence_offset_eV": -2.86, "conduction_offset_eV": 1.56, "work_of_separation_J_per_m2": 0.88, "shortest_distance_across_A": 2.23, "interface_dipole_eV": -0.34, "alignment": "straddling (type I), with the lower conduction edge in InS and the higher valence edge in InS"}, "standard_errors": {}, "definitions": {"valence_offset_eV": "The film's valence edge less the substrate's.", "conduction_offset_eV": "The film's conduction edge less the substrate's.", "work_of_separation_J_per_m2": "The energy to part the interface into two relaxed slabs, with the film still strained.", "shortest_distance_across_A": "The shortest distance between an atom of the substrate and one of the film.", "interface_dipole_eV": "How far joining raises the film's levels against the substrate's, from where a common vacuum level puts them."}, "search": ["the learned potential PET-MAD, with D3's dispersion, relaxed 32 placings, and has a work of separation of 0.95 J/m² for this one", "InS ends, before relaxing and in one cell of its face, in In₂, S₄ at 0.4 Å, In₂ at 0.7 Å, In₂ at 3.0 Å", "HfO₂ ends, before relaxing and in one cell of its face, in O₂, Hf₂ at 0.9 Å, O₂ at 1.6 Å, O₂ at 3.1 Å"], "other_endings": [], "bonding": "shortest distance across 2.23 Å (O–In, the film's atom first); contacts within 1.17 times their covalent radii and 0.7 Å of both atoms' shortest: O–In 1.6 per nm² at 2.23 Å, Hf–S 3.1 per nm² at 2.61–3.27 Å", "structure": {"cell_A": [[5.981, 0.0, 0.0], [0.0, 10.7, 0.0], [0.0, 0.0, 57.6]], "symbols": "In In S S S S In In In In S S S S In In In In S S S S In In In In S S S S In In In In S S S S In In In In S S S S In In In In S S S S In In In In S S S S In In O O Hf Hf O O O O Hf Hf O O O O Hf Hf O O O O Hf Hf O O O O Hf Hf O O O O Hf Hf O O O O Hf Hf O O O O Hf Hf O O O O Hf Hf O O O O Hf Hf O O O O Hf Hf O O O O Hf Hf O O O O Hf Hf O O O O Hf Hf O O O O Hf Hf O O O O Hf Hf O O O O Hf Hf O O O O Hf Hf O O O O Hf Hf O O O O Hf Hf O O O O Hf Hf O O", "substrate_atoms": 64, "positions_from_the_learned_potential_A": [[0.28, 9.5, 7.49], [3.27, 6.56, 7.5], [0.6, 3.79, 7.25], [3.59, 1.56, 7.29], [0.74, 7.03, 7.36], [3.73, 9.03, 7.36], [1.13, 1.46, 7.66], [4.13, 3.9, 7.65], [3.43, 9.49, 9.89], [0.43, 6.56, 9.89], [3.76, 3.79, 10.25], [0.76, 1.57, 10.25], [3.87, 7.01, 10.26], [0.88, 9.04, 10.26], [4.21, 1.36, 10.54], [1.22, 4.0, 10.56], [0.69, 9.42, 12.82], [3.68, 6.62, 12.82], [1.05, 3.71, 13.13], [4.04, 1.64, 13.13], [1.17, 6.99, 13.25], [4.16, 9.06, 13.25], [1.53, 1.28, 13.56], [4.52, 4.07, 13.56], [4.06, 9.42, 15.79], [1.07, 6.62, 15.79], [4.41, 3.71, 16.1], [1.42, 1.64, 16.1], [4.54, 6.99, 16.21], [1.55, 9.06, 16.21], [4.9, 1.28, 16.53], [1.91, 4.07, 16.53], [1.44, 9.42, 18.75], [4.43, 6.62, 18.75], [1.8, 3.71, 19.07], [4.79, 1.64, 19.07], [1.93, 6.99, 19.18], [4.92, 9.06, 19.18], [2.28, 1.28, 19.49], [5.27, 4.07, 19.49], [4.81, 9.42, 21.72], [1.82, 6.62, 21.72], [5.17, 3.71, 22.03], [2.17, 1.64, 22.03], [5.29, 6.99, 22.15], [2.3, 9.06, 22.15], [5.65, 1.28, 22.46], [2.66, 4.07, 22.46], [2.16, 9.38, 24.68], [5.18, 6.71, 24.84], [2.43, 3.7, 24.99], [5.43, 1.63, 24.99], [2.65, 6.98, 25.11], [5.62, 9.17, 24.99], [2.91, 1.25, 25.38], [5.85, 4.09, 25.38], [5.46, 9.29, 27.62], [2.34, 6.69, 27.74], [5.55, 3.66, 27.94], [2.64, 1.59, 27.91], [5.84, 6.89, 27.76], [3.01, 9.03, 28.17], [0.05, 1.25, 28.13], [2.85, 4.03, 28.09], [1.98, 1.72, 50.35], [4.75, 10.65, 50.18], [0.83, 10.66, 49.45], [3.82, 1.73, 49.44], [0.02, 1.73, 48.77], [2.71, 10.64, 48.58], [3.94, 1.72, 47.35], [0.61, 10.65, 47.13], [2.74, 10.65, 46.52], [5.78, 1.73, 46.42], [1.93, 1.73, 45.84], [4.56, 10.64, 45.57], [5.86, 1.73, 44.33], [2.47, 10.65, 44.03], [4.62, 10.64, 43.5], [1.7, 1.73, 43.33], [3.84, 1.73, 42.81], [0.46, 10.65, 42.51], [1.81, 1.73, 41.27], [4.4, 10.65, 40.97], [0.57, 10.64, 40.45], [3.64, 1.73, 40.27], [5.78, 1.73, 39.76], [2.39, 10.65, 39.45], [3.75, 1.73, 38.22], [0.36, 10.65, 37.92], [2.51, 10.64, 37.4], [5.57, 1.73, 37.22], [1.73, 1.73, 36.71], [4.33, 10.65, 36.4], [5.62, 1.76, 35.13], [2.27, 0.02, 34.82], [4.41, 10.61, 34.35], [1.44, 1.74, 34.1], [3.65, 1.71, 33.46], [0.29, 10.67, 33.33], [1.52, 1.89, 32.03], [4.2, 10.44, 31.91], [0.37, 10.54, 31.31], [3.42, 1.5, 31.31], [5.49, 1.51, 30.37], [2.2, 0.01, 30.41], [1.98, 5.29, 50.35], [4.75, 3.51, 50.18], [0.83, 3.52, 49.45], [3.82, 5.29, 49.44], [0.02, 5.3, 48.77], [2.71, 3.51, 48.58], [3.94, 5.29, 47.35], [0.61, 3.51, 47.13], [2.74, 3.51, 46.52], [5.78, 5.3, 46.42], [1.93, 5.3, 45.84], [4.56, 3.51, 45.57], [5.86, 5.29, 44.33], [2.47, 3.51, 44.03], [4.62, 3.51, 43.5], [1.7, 5.3, 43.33], [3.84, 5.29, 42.81], [0.46, 3.51, 42.51], [1.81, 5.29, 41.27], [4.4, 3.51, 40.97], [0.57, 3.51, 40.45], [3.64, 5.3, 40.27], [5.78, 5.29, 39.76], [2.39, 3.51, 39.45], [3.75, 5.29, 38.22], [0.36, 3.51, 37.92], [2.51, 3.51, 37.4], [5.57, 5.3, 37.22], [1.73, 5.29, 36.71], [4.33, 3.51, 36.4], [5.59, 5.28, 35.13], [2.27, 3.5, 34.79], [4.4, 3.49, 34.37], [1.42, 5.28, 34.17], [3.65, 5.25, 33.44], [0.15, 3.52, 33.28], [1.43, 5.3, 32.14], [4.18, 3.41, 31.51], [0.3, 3.6, 31.2], [3.33, 5.34, 31.28], [5.36, 5.4, 30.61], [2.08, 3.94, 30.13], [1.98, 8.85, 50.35], [4.75, 7.08, 50.18], [0.83, 7.09, 49.45], [3.82, 8.86, 49.44], [0.02, 8.87, 48.77], [2.71, 7.07, 48.58], [3.94, 8.86, 47.35], [0.61, 7.08, 47.13], [2.74, 7.08, 46.52], [5.78, 8.86, 46.42], [1.93, 8.86, 45.84], [4.56, 7.08, 45.57], [5.86, 8.86, 44.33], [2.47, 7.08, 44.03], [4.62, 7.08, 43.5], [1.7, 8.86, 43.33], [3.84, 8.86, 42.81], [0.46, 7.08, 42.51], [1.81, 8.86, 41.27], [4.4, 7.08, 40.97], [0.57, 7.08, 40.45], [3.64, 8.86, 40.27], [5.78, 8.86, 39.76], [2.39, 7.08, 39.45], [3.75, 8.86, 38.22], [0.36, 7.08, 37.92], [2.51, 7.08, 37.4], [5.57, 8.86, 37.22], [1.73, 8.86, 36.71], [4.33, 7.08, 36.4], [5.68, 8.9, 35.16], [2.25, 7.0, 34.83], [4.39, 7.07, 34.32], [1.5, 8.85, 34.16], [3.56, 8.85, 33.9], [0.22, 7.13, 33.34], [1.6, 8.82, 32.05], [4.13, 7.26, 31.86], [0.3, 7.11, 31.27], [3.29, 8.82, 30.75], [5.51, 8.89, 30.37], [2.18, 6.97, 30.26]], "relaxed_positions_A": [[0.28, 9.5, 7.49], [3.27, 6.56, 7.5], [0.6, 3.79, 7.25], [3.59, 1.56, 7.29], [0.74, 7.03, 7.36], [3.73, 9.03, 7.36], [1.13, 1.46, 7.66], [4.13, 3.9, 7.65], [3.43, 9.49, 9.89], [0.43, 6.56, 9.89], [3.76, 3.79, 10.25], [0.76, 1.57, 10.25], [3.87, 7.01, 10.26], [0.88, 9.04, 10.26], [4.21, 1.36, 10.54], [1.22, 4.0, 10.56], [0.69, 9.42, 12.82], [3.68, 6.62, 12.82], [1.05, 3.71, 13.13], [4.04, 1.64, 13.13], [1.17, 6.99, 13.25], [4.16, 9.06, 13.25], [1.53, 1.28, 13.56], [4.52, 4.07, 13.56], [4.06, 9.42, 15.79], [1.07, 6.62, 15.79], [4.41, 3.71, 16.1], [1.42, 1.64, 16.1], [4.54, 6.99, 16.21], [1.55, 9.06, 16.21], [4.9, 1.28, 16.53], [1.91, 4.07, 16.53], [1.44, 9.42, 18.75], [4.43, 6.62, 18.75], [1.8, 3.71, 19.07], [4.79, 1.64, 19.07], [1.93, 6.99, 19.18], [4.92, 9.06, 19.18], [2.28, 1.28, 19.49], [5.27, 4.07, 19.49], [4.81, 9.42, 21.72], [1.82, 6.62, 21.72], [5.17, 3.71, 22.03], [2.17, 1.64, 22.03], [5.29, 6.99, 22.15], [2.3, 9.06, 22.15], [5.65, 1.28, 22.46], [2.66, 4.07, 22.46], [2.15, 9.39, 24.66], [5.14, 6.69, 24.74], [2.46, 3.69, 25.01], [5.48, 1.65, 25.03], [2.63, 6.98, 25.11], [5.61, 9.13, 25.02], [2.96, 1.24, 25.38], [5.9, 4.11, 25.42], [5.5, 9.27, 27.6], [2.36, 6.7, 27.71], [5.6, 3.66, 27.99], [2.7, 1.6, 27.93], [5.88, 6.9, 27.93], [3.04, 9.03, 28.18], [0.12, 1.25, 28.02], [2.91, 4.05, 28.08], [1.99, 1.73, 50.34], [4.77, 10.66, 50.17], [0.85, 10.67, 49.43], [3.84, 1.74, 49.43], [0.03, 1.74, 48.76], [2.72, 10.65, 48.57], [3.95, 1.73, 47.34], [0.62, 10.66, 47.11], [2.76, 10.66, 46.51], [5.79, 1.74, 46.4], [1.95, 1.74, 45.83], [4.58, 10.65, 45.55], [5.88, 1.73, 44.31], [2.48, 10.66, 44.01], [4.63, 10.65, 43.49], [1.72, 1.74, 43.31], [3.86, 1.74, 42.8], [0.47, 10.66, 42.49], [1.83, 1.73, 41.26], [4.42, 10.66, 40.96], [0.59, 10.65, 40.44], [3.65, 1.74, 40.26], [5.8, 1.74, 39.74], [2.41, 10.66, 39.44], [3.77, 1.73, 38.21], [0.37, 10.66, 37.91], [2.52, 10.65, 37.38], [5.59, 1.74, 37.21], [1.75, 1.74, 36.69], [4.34, 10.66, 36.39], [5.64, 1.76, 35.13], [2.27, 0.02, 34.83], [4.42, 10.62, 34.33], [1.46, 1.75, 34.09], [3.65, 1.72, 33.49], [0.3, 10.69, 33.33], [1.55, 1.89, 32.03], [4.19, 10.47, 31.94], [0.38, 10.57, 31.3], [3.44, 1.52, 31.28], [5.49, 1.56, 30.42], [2.21, 0.01, 30.42], [1.99, 5.29, 50.34], [4.77, 3.52, 50.17], [0.85, 3.53, 49.43], [3.84, 5.3, 49.43], [0.03, 5.31, 48.76], [2.72, 3.52, 48.57], [3.95, 5.3, 47.34], [0.62, 3.52, 47.11], [2.76, 3.52, 46.51], [5.79, 5.3, 46.4], [1.95, 5.31, 45.83], [4.58, 3.52, 45.55], [5.88, 5.3, 44.31], [2.48, 3.52, 44.01], [4.63, 3.52, 43.49], [1.72, 5.31, 43.31], [3.86, 5.3, 42.8], [0.47, 3.52, 42.49], [1.83, 5.3, 41.26], [4.42, 3.52, 40.96], [0.59, 3.52, 40.44], [3.65, 5.31, 40.26], [5.8, 5.3, 39.74], [2.41, 3.52, 39.44], [3.77, 5.3, 38.21], [0.37, 3.52, 37.91], [2.52, 3.52, 37.38], [5.59, 5.31, 37.21], [1.75, 5.3, 36.69], [4.34, 3.52, 36.39], [5.62, 5.29, 35.13], [2.28, 3.52, 34.8], [4.41, 3.5, 34.33], [1.43, 5.29, 34.16], [3.65, 5.27, 33.47], [0.17, 3.52, 33.28], [1.46, 5.3, 32.14], [4.17, 3.43, 31.62], [0.32, 3.58, 31.18], [3.34, 5.34, 31.29], [5.38, 5.38, 30.65], [2.11, 3.91, 30.15], [1.99, 8.86, 50.34], [4.77, 7.09, 50.17], [0.85, 7.1, 49.43], [3.84, 8.87, 49.43], [0.03, 8.88, 48.76], [2.72, 7.08, 48.57], [3.95, 8.87, 47.34], [0.62, 7.09, 47.11], [2.76, 7.09, 46.51], [5.79, 8.87, 46.4], [1.95, 8.87, 45.83], [4.58, 7.08, 45.55], [5.88, 8.87, 44.31], [2.48, 7.09, 44.01], [4.63, 7.09, 43.49], [1.72, 8.87, 43.31], [3.86, 8.87, 42.8], [0.47, 7.09, 42.49], [1.83, 8.87, 41.26], [4.42, 7.09, 40.96], [0.59, 7.09, 40.44], [3.65, 8.87, 40.26], [5.8, 8.87, 39.74], [2.41, 7.09, 39.44], [3.77, 8.87, 38.21], [0.37, 7.09, 37.91], [2.52, 7.09, 37.38], [5.59, 8.87, 37.21], [1.75, 8.87, 36.69], [4.34, 7.09, 36.39], [5.7, 8.9, 35.15], [2.26, 7.01, 34.84], [4.41, 7.08, 34.29], [1.52, 8.86, 34.14], [3.58, 8.86, 33.9], [0.24, 7.13, 33.32], [1.61, 8.83, 32.06], [4.13, 7.26, 31.88], [0.32, 7.11, 31.22], [3.31, 8.83, 30.77], [5.51, 8.91, 30.42], [2.2, 6.98, 30.28]], "largest_force_eV_per_A": 0.049}, "run_times": ["structure search with the learned potential PET-MAD and D3 (190 atoms): 422 s on 16 vCPUs (AMD EPYC).", "r²SCAN+rVV10 potentials and edges of a bulk crystal in our DFT code, 2 runs (6 to 8 atoms): 4 to 10 s each on 16 vCPUs (AMD EPYC, Intel Xeon).", "HSE06 band edges of a bulk crystal in our DFT code, 2 runs (6 to 8 atoms): 7 to 8 s each on 16 vCPUs (AMD EPYC).", "r²SCAN+rVV10 relaxation of a slab in our DFT code, 3 runs (64 to 190 atoms): 128 to 2,016 s each on 16 vCPUs (Intel Xeon).", "r²SCAN+rVV10 single point of a slab in our DFT code, 3 runs (64 to 190 atoms): 60 to 512 s each on 16 vCPUs (Intel Xeon)."]}